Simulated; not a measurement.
{"formula": "RaGeTeO6", "space_group": "P-6c2", "property": "orbital make-up of the electronic states", "method": {"name": "r²SCAN, with Löwdin's projections of the states", "program": "our DFT code", "known_error": "In our tests on 61 crystals, our DFT code and VASP agreed within 0.05 eV on a centre and 1 point on a share nine times in ten, but another choice of orbitals often changes a share by 10 to 60% of itself, and typically moves a centre by 0.1 eV, or by 0.3 for an early metal's d and 0.7 for a metal's p."}, "notes": ["Our DFT code projects the states on free atoms' orbitals, made orthogonal by Löwdin's method, and our own script averages over energy, so counts and shares are approximate.", "A shell's centre is the mean energy of the middle 80% of its filled states, over all its element's atoms, and its marks are the means around their 10% and 90% points. Its count includes its share of the bonds, so a formally empty shell has one too.", "What a shell has below the lowest energy that is counted, as in the 2s bands of N, O and F, is left out, so its count can be short.", "Energies are from the valence-band top, and states are counted down to −12 eV, or −17 for Ge 4s and Te 5s. A shell may have gaps between its marks, so its centre is a mean and needn't be a level. Weight in a distant band can pull a mark far out, and the centre too.", "The shares of the highest filled and the lowest empty state are means over any states that are degenerate with them. Those within 0.3 eV can differ, since a flatter band nearby can outweigh that state.", "The empty d shell of Ra is projected on for the shares, and not for the counts.", "The d shell of Ra is wide enough to take in part of the neighbours' states, so its weight in the filled states can be too high.", "These states are calculated without spin–orbit coupling, which would split Te 5p.", "The remaining notes are on the crystal's structure and ground state.", "Nearly all the compounds of Ra from which the hull is built are copies of like elements' compounds, so a missing competing phase is likelier than usual.", "The gap in r²SCAN is typically 20 to 30% too narrow, by our tests."], "caution": "Some of these results are doubtful; see the notes after them.", "values": {"filled_shells": {"Ge 4s": {"electrons_per_atom": 0.6, "centre_eV": -7.08, "lower_mark_eV": -9.7, "upper_mark_eV": -5.7}, "Ge 4p": {"electrons_per_atom": 0.9, "centre_eV": -3.98, "lower_mark_eV": -5.8, "upper_mark_eV": -2.4}, "Te 5s": {"electrons_per_atom": 0.7, "centre_eV": -9.16, "lower_mark_eV": -10.0, "upper_mark_eV": -6.9}, "Te 5p": {"electrons_per_atom": 1.3, "centre_eV": -4.74, "lower_mark_eV": -5.8, "upper_mark_eV": -3.1}, "O 2p": {"electrons_per_atom": 5.1, "centre_eV": -1.98, "lower_mark_eV": -5.8, "upper_mark_eV": -0.4}}, "shares_within_0.3_eV_of_the_valence_band_top_percent": {"O 2p": 95, "Ra 6d": 1, "the rest": 4}, "shares_within_0.3_eV_of_the_conduction_band_bottom_percent": {"O 2p": 30, "Te 5s": 21, "Ge 4s": 6, "Ra 6d": 1, "the rest": 42}, "shares_of_the_highest_filled_state_percent": {"O 2p": 95, "the rest": 5}, "shares_of_the_lowest_empty_state_percent": {"O 2p": 27, "Te 5s": 19, "Ge 4s": 6, "Ra 6d": 1, "the rest": 47}}, "structure": {"cell": {"a": 5.125, "c": 12.038}, "sites": [["Ra", "2b", 0, 0, 0.25], ["Ge", "2c", "1/3", "2/3", 0], ["Te", "2e", "2/3", "1/3", 0], ["O", "12l", 0.0038, 0.3912, 0.0905]], "relaxed_in": "r²SCAN", "starting_structure": "a guess, made by putting other elements into another crystal's structure, with its cell estimated from like compounds, by learned potentials and a fit to DFT's volumes"}, "ground_state": {"method": "r²SCAN", "program": "our DFT code", "energy_above_hull_meV_per_atom": 0, "magnetic_order": "none"}, "notes_on_the_results": {"notes": ["The rest of the states lies in shells that aren't named, such as most elements' outer s, or in no orbital, as between the atoms. At the conduction-band bottom it is so large that the named shells are a poor description. Most metals' empty p shells aren't projected on, so their neighbours' counts and shares take in part of that weight."]}, "run_times": {"this_property": ["Our DFT code, r²SCAN single point with density of states, 2 runs (18 atoms, 108 k-points, 845-point k-mesh for the density of states): 20 to 40 s each on 16 vCPUs.", "Of these, the runs added for the analysis of the shells (methods run: r²SCAN) used 5.3 vCPU-minutes.", "Of these, the runs added for the analysis of the band edges (methods run: r²SCAN) used 11 vCPU-minutes.", "A calculation may also rest on runs that weren't added for it."]}}